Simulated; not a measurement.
{"reaction": "Ni(tmeda)Cl2 + SiH3N(CH3)2 → Ni(N(CH3)2)(tmeda)Cl + SiH3Cl", "what": "Exchange of ligands in the gas: Cl on Ni changes places with N(CH3)2 on the Si of SiH3N(CH3)2.", "abbreviations": {"tmeda": "tetramethylethylenediamine, C6H16N2"}, "about": "One reaction of two uncharged molecules in the gas. The first is a precursor for atomic layer or chemical vapour deposition, a fragment of one or the product of its earlier exchanges, and the other a co-reactant, etchant, by-product or radical that it may meet. Such reactions run where doses overlap, and are only analogues of those on a surface. The reaction was listed by rule, so the same pair may react faster in another way, and its molecules may never have been made. Each is taken as a monomer, though some, such as BH3 and many of Al's, dimerise. Formulas show which atoms are joined, and no multiple bonds.", "method": {"program": "PySCF 2.15.1, in Gaussian basis sets with density fitting. Elements beyond Kr have scalar-relativistic core potentials, and lighter ones no relativity.", "search": "The learned potential OrbMol-v2 searched each molecule's shapes, conformers and spins. It sought the path from random guesses with the bonds half made, and by drawing the free molecules together, and followed each saddle down on both sides. Isomers of one complex are taken to interconvert freely.", "structures": "The lowest few forms of each molecule and the lowest path's saddles were relaxed in ωB97X-D3(BJ), in def2-TZVP with def2-SVP on C and H. So were that path's intermediates, and the reactants' complex and the deepest one where the potential binds them by over 34 kJ/mol, in one whole spin. That functional also gave the harmonic vibrations (by finite differences), the dipoles, the Mayer bond orders and the Hirshfeld charges, whose free atoms are spherical, spin-restricted Hartree–Fock ones.", "energies": "Single points on those structures in def2-TZVPD, with no counterpoise correction. ωB97M-V is the main method, and each molecule has the spin that is lowest in it. Open shells are unrestricted, and so is a singlet saddle, pair's complex or molecule with a partly filled d shell, where ωB97X-D3(BJ) finds that lower. Those states were tested for stability only in that functional, from which the others start. The d⁰ molecules of Cr, Ru and Os were tested too, unless a doubt says otherwise, but are taken as open shells only where all four functionals prefer that by 8 kJ/mol or more, since exact exchange favours it. Other singlet molecules are restricted and untested. r²SCAN has no exact exchange, and usually puts barriers too low. Spin–orbit coupling is left out, but for the levels of free O, OH and halogen atoms, which are from separate first-order PBE0 runs in our DFT code.", "thermal_terms": "Ideal gases at 1 bar, of rigid rotors with unscaled harmonic vibrations, each in one conformer. The entropy of modes under about 100 cm⁻¹ is damped by Grimme's formula. All the methods share these terms.", "rates": "Transition-state theory from the free reactants over each saddle, with Eckart's tunnelling. That is in series with their meeting, as hard spheres 5 Å across, and with the products' parting, by detailed balance with such a meeting (or for a single product, with its falling apart at kT/h). They're forward rates, in the limit of high pressure, with any complex in a steady state. An error of 10 kJ/mol changes one eightfold at 300 °C. The shared entropies' error can be tenfold too, and isn't in the spread."}, "known_errors": ["Against measurements on small molecules, ωB97M-V missed three of our five marks. Its reaction enthalpies are off by 7 kJ/mol on average (8%) in 27 cases with no transition metal, which passed, and by 20 (24%) in 14 with one, which missed. Its 16 rates of abstraction are off threefold on average, which passed. Its 12 other rates are off twentyfold, and their changes between like cases by 106%, which missed. The worst are its only two of transition metals: Ti(NMe2)4 with NH3 is ten million times too slow, for no known reason, and Fe(CO)4 with H2, which changes spin, 20,000 times too fast. Its 20 activation energies are off by 7 kJ/mol (42%), which missed. In that order CCSD(T), which lacks that Ti case, is off by 6%, 16%, elevenfold, eightfold and 21%. Four more cases have no calculated rate. Nearly all the rates are of silanes and germanes, and none is of Mo, W, Ru, Rh or Ir, nor of an exchange between centres, a silylation, an addition to an oxo or a transfer of O.", "In 47 random cases with a rate, most of them small, a separate search from other random starts gave one over ten times higher in 1 (2%), by 300,000 times, and over ten times lower in 2.", "DFT refines only the potential's lowest saddle for a stage, unless that fails. "], "molecules": {"Ni(tmeda)Cl2": {"spin": "triplet", "reacting_bonds": ["Ni–Cl 2.21 Å, order 0.83"], "charges_e": ["Ni +0.28"], "dipole_D": 8.09, "symmetry_number": 2}, "SiH3N(CH3)2": {"spin": "singlet", "reacting_bonds": ["Si–N 1.72 Å, order 1.11"], "charges_e": ["Si +0.34"], "dipole_D": 1.06, "symmetry_number": 1}, "Ni(N(CH3)2)(tmeda)Cl": {"spin": "triplet", "other_spins_over_it_kJ_mol": {"singlet": {"ωB97M-V": 20.3, "PW6B95-D3(BJ)": 15.0, "PBE0-D3(BJ)": 23.9, "r²SCAN-D4": -0.2}}, "reacting_bonds": ["Ni–N 1.86 Å, order 0.90"], "charges_e": ["Ni +0.25"], "dipole_D": 7.44, "symmetry_number": 1}, "SiH3Cl": {"spin": "singlet", "reacting_bonds": ["Si–Cl 2.05 Å, order 1.13"], "charges_e": ["Si +0.34"], "dipole_D": 1.34, "symmetry_number": 3}}, "reaction_enthalpy_at_298_K_kJ_mol": {"ωB97M-V": 109.7, "PW6B95-D3(BJ)": 106.8, "PBE0-D3(BJ)": 106.2, "r²SCAN-D4": 96.2, "range": "13.5 kJ/mol, 13% of their mean size", "signs": "agree"}, "of_which_zero_point_kJ_mol": -4.5, "reaction_entropy_at_298_K_J_mol_K": -14.2, "ωB97M-V_reaction_free_energy_at_1_bar_kJ_mol": {"100 °C": 115.3, "200 °C": 117.1, "300 °C": 118.9, "400 °C": 120.8}, "paths": [{"whole_spin": "triplet", "tries": 88, "path": "The lowest found. A lower one may exist.", "stages": [{"no_barrier": "On the potential the free products can fall together into the reactants' complex with no barrier. ωB97X-D3(BJ) single points at 20 places on that approach, from -16 to -171 kJ/mol over those molecules in their lowest spins, show none over 4 kJ/mol, though one between two of them wouldn't show, and that functional and basis tend to bind more than ωB97M-V does."}], "lowest_complexes_found": [{"what": "the reactants' complex", "enthalpy_over_the_free_reactants_at_298_K_kJ_mol": {"ωB97M-V": -44.6, "PW6B95-D3(BJ)": -43.7, "PBE0-D3(BJ)": -37.2, "r²SCAN-D4": -35.0, "range": "9.6 kJ/mol, 24% of their mean size", "signs": "agree"}, "entropy_at_298_K_J_mol_K": -212.6, "parting": ["Ni–Cl 2.29 Å, order 0.68", "Si–N 1.79 Å, order 0.88"], "forming": ["Ni–N 2.23 Å, order 0.33", "Si–Cl 2.95 Å, order 0.16"], "charge_on_the_first_reactants_atoms_e": -0.03, "spin_on_them": 1.93}]}], "rates": {"no_saddle": "The methods enter only by the reaction's free energy, so their agreement says nothing of the rate's error.", "°C": [100, 200, 300, 400], "log10_rate_constant_cm3_per_molecule_and_s": {"ωB97M-V": [-25.7, -22.4, -20.3, -18.8], "PW6B95-D3(BJ)": [-25.2, -22.1, -20.0, -18.5], "PBE0-D3(BJ)": [-25.2, -22.0, -19.9, -18.5], "r²SCAN-D4": [-23.8, -20.9, -19.0, -17.7], "range": [1.9, 1.5, 1.3, 1.1]}, "ωB97M-V_log10_chance_per_collision": [-16.1, -12.9, -10.8, -9.4], "ωB97M-V_limited_at_300_°C_by": "the products' parting, so this is only a ceiling, and the need to line up can make the real rate far lower"}, "run_times": ["search over shapes, conformers and spins, with the learned potential OrbMol-v2, 2 runs (27 to 35 atoms): 150 to 282 s each on 16 vCPUs (AMD EPYC, Intel Xeon).", "ωB97X-D3(BJ) relaxations and vibrations, and single points in four functionals, in PySCF, 2 runs (27 to 35 atoms): 5,583 to 14,677 s each on 16 vCPUs (Intel Xeon).", "search over shapes, conformers and spins, with the learned potential OrbMol-v2, 2 runs (5 to 13 atoms): 12 to 20 s each on 4 vCPUs (AMD EPYC).", "ωB97X-D3(BJ) relaxations and vibrations, and single points in four functionals, in PySCF, 2 runs (5 to 13 atoms): 37 to 245 s each on 4 vCPUs (AMD EPYC).", "search for a reaction's path, with the learned potential OrbMol-v2 (40 atoms): 2,489 s on 16 vCPUs (AMD EPYC).", "ωB97X-D3(BJ) single points along a path, in PySCF (40 atoms): 9,449 s on 32 vCPUs (AMD EPYC).", "ωB97X-D3(BJ) relaxation of a complex, its vibrations, and single points in four functionals, in PySCF (40 atoms): 15,296 s on 32 vCPUs (AMD EPYC)."]}